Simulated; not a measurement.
{"film": "amorphous InGaZnO₄ (cooled at 3 K/ps)", "defect": "one F in place of an O", "series": "F atoms in place of O in amorphous InGaZnO₄ (cooled at 3 K/ps), from site to site", "method": "Plane-wave PAW DFT in our DFT code, at the one k-point (¼, ¼, ¼) and at the film's own fixed lattice. r²SCAN found the structures, with the middle of a smooth cutoff at 330 eV in the searches and then at 540 eV. HSE06, DD-PBE0 and HISS are single points at those structures, at 510 eV. DD-PBE0 has 1/ε∞ = 0.275 of exact exchange, by the film's calculated ε∞, and HISS is a double range-separated hybrid. An even number of electrons was relaxed without spin, and then tested for a lower magnetic state in r²SCAN, but not in the hybrids. \"HSE06, relaxed\" is no single point, but has each structure converged again in HSE06. At each charge DFT relaxed starting structures about the site. Where a first round of those gave a form of the wanted sort, with an even number of electrons, a learned potential proposed more. The lowest form of that sort was taken, which needn't be the lowest in the cell. Where hops were searched, it then settled, step by step, into any lower minimum that it reaches with its charge kept, either over less than 0.2 eV or, if that minimum is no hop away, by a way no higher than its lowest hop. The film wasn't annealed about it. At +1 it's the ion F⁻ at the chosen O's site, or within 2.5 Å of it. At −1, r²SCAN searched for a form that traps two further electrons on metals, of which one lies within 4.2 Å of that site or of the ion. Where there is none, or the level (+1/−1) lies over the conduction edge, it's a shallow donor as far as this search shows, and any such trap is at most metastable. Its starts had the ion at or beside its site, so that form and level are for an ion that has had no time to diffuse away. Parting into a neutral vacancy and a distant ion is often lower, and is estimated apart, where both were calculated. That adds the vacancy's formation energy to that of the added ion that is its cell's lowest in r²SCAN, with no interaction or barrier. Charge 0 wasn't searched, since all three traps of one electron that we tested gave it to the band in a larger cell. A hop moves the defect by over 1.5 Å, or changes which anions are bonded to each other. It keeps its charge all the way, and in r²SCAN has a barrier back of at least 0.15 eV. Ways on which the charge leaves for a band weren't aimed at, and don't count. A move of under 2.5 Å counts only if the ion both loses a metal and gains one. Changing places with an O was hardly searched. A hop may only cross the void that it's in, and leaving that can take several times as much, so the lowest doesn't show how mobile it is. Its hops were aimed at places between the film's atoms. Most leave its own site vacant, though an O may move in. Those by way of a second vacancy, which may be far lower, weren't searched. A hop's barrier is r²SCAN's highest saddle over the start, with no zero-point energy or correction for images. Where it has several, those within 0.1 eV of that one were tested too, and some lower ones, as where its prefactor is large. Its rate adds the waiting time over any of them that lengthens the wait by a quarter or more in some method. An untested one may still be the slowest. A rate is along that one way, and counts no time in any minimum but the start. A hop's end may fall further. A single hop may be undone, so these aren't the activation energies of diffusion. Climbing-image nudged elastic bands (NEBs) ran towards the likeliest neighbouring minima. A saddle was sought at each hump, and any that converged was relaxed down both sides, until saddles, or NEBs with no hump, joined the two ends, or a few rounds had run. The lowest hops found are given, with each sort of end in turn. Rates are from harmonic transition-state theory with quantum modes and no thermal expansion, times Skodje and Truhlar's tunnelling factor for a parabolic barrier. A prefactor is one saddle's rate divided by exp(−barrier/kT), so it includes the zero-point energy, which the barrier leaves out. Every method's rate has r²SCAN's prefactor, in which any other mode within 15 cm⁻¹ of zero counts as 15. The modes are the whole cell's, at the lower cutoff. Structures and charges are r²SCAN's. A way that was still unjoined after a few rounds of NEBs was dropped, unless those put it under every joined hop, in which case more were run. In, Ga and Zn count as bonded to O, F or N within 2.65, 2.35 and 2.5 Å, and to Cl within 0.35 more. Two anions are bonded within 2.1 Å, or 2.3 with Cl. A metal's count of O leaves out an added O₂. Its bond to O is broken or made if it passes that length by 0.15 Å on both sides.", "film's_making": "The film is modelled by 8 cubic, periodic and stoichiometric cells of 168 atoms, with no surface and no hydrogen of their own. A learned potential cooled each from a melt, at 3 K/ps from 1,900 to 700 K, at no pressure. r²SCAN relaxed the cells to zero pressure, though a cube keeps a shear stress of about 1 GPa, and aged them: it put a vacancy (neutral, and +2) or a proton at each O, or a hydride beside each metal atom, relaxed, undid that and relaxed again, and kept any form that was over 0.04 eV lower with no O–O or metal–metal bond. A wider search can still find lower ones. A sputtered or ALD film isn't made so, and its structure may differ.", "known_errors": "At 14 sites of seven such defects in two compositions, r²SCAN's search was repeated with about twice the starts and paths. Two, of F and Cl in an O's place, found lower starts and hadn't ended. Of the others' 14 lowest barriers, eight stayed within 0.05 eV, and six fell, by 3 to 23%, so a lower hop is often missed. Converged again in cells four times as large, in r²SCAN at the lower cutoff, 13 barriers moved by 0.06 eV (root mean square; 4% of their mean), and one of them by about 20%. Another, which moves 26 atoms, didn't converge there. At the same structures, 94 r²SCAN barriers, none of them O₂'s, differed in VASP by 0.05 eV (root mean square; 4% of their mean), and the oxide ion's by 9%. Against the RPA at the same structures, 131 barriers of F, Cl, N₂ and the oxide ion differed by 8% in r²SCAN, 4% in HSE06, 5% in DD-PBE0 and 14% in HISS (root mean squares, over their mean of 1.3 eV). These defects' prefactors weren't tested, and nor was the harmonic approximation.", "lab_check": "We know of no measured barrier or rate that is surely this defect's, so these values are unchecked.", "cell": {"atoms": "In24 Ga24 Zn24 O96", "side_Å": 12.9, "film's_density_g/cm³": 5.88}, "site": "cell 7, site 75 (In3), an O that was chosen at random, apart from its cell's others", "charges": [{"charge": "+1", "start": {"it_is": "a fluoride ion", "its_anions": [{"atom": "F", "its_metals_(and_how_many_O_each_has)": "In at 2.21 Å (4 O), In at 2.22 Å (5 O), In at 2.23 Å (5 O)", "Bader_charge_e": -0.79}]}, "search": "18 relaxations at neighbouring places, 20 NEBs and 12 saddles, some of which may be the same", "hops": [{"hop": "F moves to another place", "its_move_Å": 5.08, "its_metals": {"kept": "none", "lost": "In3", "gained": "InGa"}, "from_its_site_at_the_start_and_the_end_Å": [0.0, 5.0], "an_O_ends_within_1_Å_of_where_it_was": false, "saddles_on_the_way": 1, "film's_change": {"furthest_move": "F by 5.08 Å", "move_over_0.5_Å": "1 F and 1 In", "bonds_broken": "1 In–O", "bonds_made": "1 In–O and 1 Ga–O"}, "saddle": {"its_unstable_mode_moves_most": "F", "its_anions": [{"atom": "F", "its_metals_(and_how_many_O_each_has)": "Ga at 1.99 Å (4 O), Zn at 2.09 Å (4 O), Zn at 2.25 Å (4 O)", "Bader_charge_e": -0.8}], "atoms_within_3.5_Å_of_the_moving_F_xyz": "F 0.00 0.00 0.00; Ga -0.96 1.53 0.84; Zn 1.10 -0.94 1.52; Zn -0.81 0.50 -2.04; O 0.04 0.73 2.35; O -0.87 2.19 -0.94; O -0.47 -1.45 -2.13; O 0.61 -2.79 1.00; O -2.72 1.04 1.14; O 2.87 -1.06 0.76; In 1.51 -1.22 -2.69", "imaginary_wavenumber_cm⁻¹": 59}, "end": {"it_is": "a fluoride ion", "its_anions": [{"atom": "F", "its_metals_(and_how_many_O_each_has)": "Ga at 2.02 Å (4 O), In at 2.23 Å (5 O)", "Bader_charge_e": -0.8}]}, "end_over_the_start_eV": {"r²SCAN": 2.09, "HSE06": 2.15, "DD-PBE0": 2.19, "HISS": 2.37, "HSE06, relaxed": 2.13}, "barrier_eV": {"r²SCAN": 2.67, "HSE06": 2.7, "DD-PBE0": 2.72, "HISS": 2.91, "HSE06, relaxed": 2.68}, "barrier's_range_across_methods": {"eV": 0.25, "percent_of_their_mean": 9}, "zero-point_change_eV": -0.02, "rates": {"100 °C": {"prefactor_THz": 44.0, "log10_of_the_rate_per_second": {"r²SCAN": -22.3, "HSE06": -22.8, "DD-PBE0": -23.1, "HISS": -25.7, "HSE06, relaxed": -22.6}, "range_in_decades": 3.4}, "250 °C": {"prefactor_THz": 43.0, "log10_of_the_rate_per_second": {"r²SCAN": -12.0, "HSE06": -12.3, "DD-PBE0": -12.6, "HISS": -14.4, "HSE06, relaxed": -12.2}, "range_in_decades": 2.4}, "400 °C": {"prefactor_THz": 42.0, "log10_of_the_rate_per_second": {"r²SCAN": -6.3, "HSE06": -6.6, "DD-PBE0": -6.8, "HISS": -8.2, "HSE06, relaxed": -6.4}, "range_in_decades": 1.9}}}], "barriers_of_the_other_hops_that_were_found,_in_r²SCAN_at_the_lower_cutoff_eV": [2.88, 3.03, 3.13, 3.13]}], "note_on_the_runs": "A run of rough relaxations has up to four, with the time of all and the steps of the longest.", "run_times": ["rough r²SCAN relaxations of a search, in our DFT code, 5 runs (168 atoms): 415 to 1,419 s each on 4 vCPUs (AMD EPYC, Intel Xeon).", "rough r²SCAN bands, with their saddles and descents, in our DFT code, 20 runs (168 atoms): 206 to 5,192 s each on 4 vCPUs (AMD EPYC, Intel Xeon).", "r²SCAN saddle search and single point, in our DFT code (168 atoms): 391 s on 8 vCPUs (AMD EPYC 9755).", "single points in HSE06, DD-PBE0, HISS, with the search for lower states, in our DFT code, 2 runs (168 atoms): 39 to 53 s each on one H100.", "HSE06 saddle search and single point, in our DFT code (168 atoms): 43 s on one H100.", "r²SCAN relaxation and single point, in our DFT code (168 atoms): 261 s on 8 vCPUs (Intel Xeon).", "HSE06 relaxation and single point, in our DFT code (168 atoms): 22 s on one H100.", "the whole cell's rough r²SCAN force constants, by finite differences, in our DFT code, 2 runs (168 atoms): 202 to 210 s each on one H100."]}